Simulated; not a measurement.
{"formula": "Y3CSe2", "space_group": "Fddd", "property": "orbital make-up of the electronic states", "method": {"name": "r²SCAN, with Löwdin's projections of the states", "program": "our DFT code", "known_error": "In our tests on 61 crystals, our DFT code and VASP agreed within 0.05 eV on a centre and 1 point on a share nine times in ten, but another choice of orbitals often changes a share by 10 to 60% of itself, and typically moves a centre by 0.1 eV, or by 0.3 for an early metal's d and 0.7 for a metal's p."}, "notes": ["Our DFT code projects the states on free atoms' orbitals, made orthogonal by Löwdin's method, and our own script averages over energy, so counts and shares are approximate.", "A shell's centre is the mean energy of the middle 80% of its filled states, over all its element's atoms, and its marks are the means around their 10% and 90% points. Its count includes its share of the bonds, so a formally empty shell has one too.", "Energies are from the Fermi level, and states are counted down to −17 eV. A shell may have gaps between its marks, so its centre is a mean and needn't be a level. Weight in a distant band can pull a mark far out, and the centre too.", "Densities of states are of both spins, and are converged to about 5%, except beside narrow peaks and in dips. Those at the Fermi level are averaged over about 0.1 eV, so beside a steep edge they take in its tail.", "The rest of the states lies in shells that aren't named, such as most elements' outer s, or in no orbital, as between the atoms. Most metals' empty p shells aren't projected on, so their neighbours' counts and shares take in part of that weight.", "The d shell of Y is wide enough to take in part of the neighbours' states, so its weight in the filled states and at the Fermi level can be too high.", "These states are calculated without spin–orbit coupling, which would split Se 4p."], "caution": "The crystal's structure or ground state is in some doubt; see the notes after the results.", "values": {"filled_shells": {"Y 4d": {"electrons_per_atom": 2.0, "centre_eV": null, "lower_mark_eV": null, "upper_mark_eV": -0.8}, "C 2p": {"electrons_per_atom": 3.4, "centre_eV": -2.3, "lower_mark_eV": -3.0, "upper_mark_eV": -1.9}, "Se 4p": {"electrons_per_atom": 4.6, "centre_eV": -4.68, "lower_mark_eV": -5.9, "upper_mark_eV": -3.3}}, "states_at_the_fermi_level_per_eV_per_atom": 0.28, "mean_states_per_eV_per_atom_in_ranges_from_the_fermi_level": {"−1.5 to 0 eV": 0.11, "−0.3 to 0 eV": 0.23, "0 to 0.3 eV": 0.31, "0 to 1.5 eV": 0.38}, "shares_at_the_fermi_level_percent": {"Y 4d": 85, "Se 4p": 6, "C 2p": 4, "the rest": 4}, "states_at_the_fermi_level_per_eV_per_atom_of_its_element": {"Y 4d": 0.47, "C 2p": 0.065, "Se 4p": 0.053}}, "structure": {"origin_choice": 2, "cell": {"a": 7.957, "b": 11.122, "c": 23.209}, "sites": [["Y", "16e", 0.3335, 0.125, 0.125], ["Y", "32h", 0.106, 0.3569, 0.2159], ["C", "16g", 0.125, 0.125, 0.041], ["Se", "16g", 0.125, 0.125, 0.3788], ["Se", "16g", 0.125, 0.125, 0.5456]], "relaxed_in": "r²SCAN", "starting_structure": "a guess, made by putting other elements into another crystal's structure, and relaxing or resizing it with learned potentials"}, "ground_state": {"method": "r²SCAN", "program": "our DFT code", "energy_above_hull_meV_per_atom": 0, "magnetic_order": "none"}, "notes_on_the_results": {"notes": ["Part of Y 4d lies far down, among the s bands, which pull its lower mark down to −10.4 eV, and can pull its centre too, which comes out at −3.77 eV, so neither is given as a value.", "Within 1.5 eV of the Fermi level the density of states, per eV and atom and averaged over about 0.1 eV, is highest (0.46) at +1.05 eV. Unaveraged, it is under 0.002, as in a gap or a very light band, from about −1.73 to −1.23 eV.", "The remaining notes are on the crystal's structure and ground state.", "Learned potentials relaxed some other structures of this formula and put them higher, and DFT didn't calculate them, so one may still be lower."]}, "run_times": {"this_property": ["Our DFT code, r²SCAN single point with density of states (24 atoms, 6×6×6 k-mesh, 11×11×11 k-mesh for the density of states): 2.1 min on 16 vCPUs (AMD EPYC)."]}}